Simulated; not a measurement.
{"title": "Diffusion of Na through Nb₄N₃, as an interstitial", "series": ["Guests in Nb₄N₃, between the sites", "Na in conducting nitrides, between the sites"], "method": "Plane-wave PAW DFT in our DFT code, in a neutral periodic cell of the ideal crystal, of fixed size, at 0 K, with no zero-point energy or spin–orbit coupling. The learned potential PET-OMat-S 1.0 proposed starting structures, and gives none of the values. r²SCAN relaxed them with quicker settings: a 2×2×2 k-mesh, a smearing of 0.2 eV, coarser grids, larger cores for a host's late metals, and plane waves that fade out around 390 eV. r²SCAN's energies are single points at those structures, on a 6×6×6 mesh (interpolated from a coarser one) with that cutoff at 510 eV and a search for lower electronic and magnetic states, and are extrapolated from a smearing of 0.1 eV to none. PBEsol, RPBE and optB86b-vdW gave single points on the coarse mesh, with spin only where r²SCAN has moments and with those structures stretched to each one's own lattice, and take r²SCAN's correction for the mesh.", "search": "The potential found 35 forms and tried 190 paths between them. r²SCAN then made 37 relaxations, screened the saddles that could matter by single points, and made 29 climbing-image elastic bands, from bent starts. No saddle's vibrations were calculated. The search lets the guest push out a host atom that stays near, but adds no other defect to the ideal crystal. This is diffusion through the perfect lattice, while in a real film grain boundaries are often much faster.", "definitions": "The migration barrier is the highest saddle of the lowest path found on which the guest can travel without end, over the defect's lowest form. The highest saddle over the guest's own element is the solution energy plus the barrier. The guest comes from body-centred cubic Na. A relaxation volume is by how much the defect would swell the crystal at a fixed shape (which the bulk modulus also assumes), and directions are on the conventional cell's three axes.", "known_errors": "Interstitials' barriers in compounds haven't been checked against measurements. In tests, a final mesh 1.6 times as dense moved 9 barriers by 0.01 eV on average (0.4% of their size, and 0.03 eV at most), and 21 vacancies' formation energies by 0.03 eV on average (1.4% of their size, and 0.13 eV at most). Cells of twice the size moved 14 barriers by 0.09 eV on average (3.0% of their size, and 0.39 eV at most), and 12 vacancies' formation energies by 0.07 eV on average (2.3% of their size, and 0.29 eV at most). VASP in our DFT code's place moved 7 barriers by 0.01 eV on average (0.3% of their size, and 0.02 eV at most), and 4 vacancies' formation energies by 0.01 eV on average (0.3% of their size, and 0.02 eV at most). The search can miss a lower path or form. Of 53 routes that a test searched again, twice as hard and with other potentials, 4 ended with a saddle or a resting form over 0.1 eV lower, and 2 with one that much higher, by up to 23% of the barrier. ", "host": {"name": "Nb₄N₃", "structure": "Nb₄N₃ type, which is rock salt with ordered vacancies on a quarter of the nitrogen sites", "space_group": "I4/mmm (139)", "r²SCAN lattice constants, Å": [4.396, 4.396, 8.615], "r²SCAN bulk modulus, GPa": 299, "supercell": "112 sites, at least 12.31 Å from their images", "formation energy, eV per atom": {"r²SCAN": -1.13, "PBEsol": -1.17, "RPBE": -0.84, "optB86b-vdW": -1.16}, "r²SCAN mean Bader charges, e": {"Nb": 1.36, "N": -1.82}, "r²SCAN chemical potentials, in eV from the pure elements'": {"Nb-rich (where N vacancies cost nothing)": {"Nb": -0.1, "N": -2.51}, "N-rich (where Nb vacancies cost nothing)": {"Nb": -1.73, "N": -0.34}}}, "values": {"migration barrier, eV": {"r²SCAN": 2.27, "PBEsol": 2.77, "RPBE": 2.39, "optB86b-vdW": 2.59}, "solution energy, eV": {"r²SCAN": 7.51, "PBEsol": 7.49, "RPBE": 7.52, "optB86b-vdW": 7.32}, "highest saddle over the guest's own element, eV": {"r²SCAN": 9.78, "PBEsol": 10.27, "RPBE": 9.9, "optB86b-vdW": 9.91}, "directions": "That barrier is for travel within the (0 0 1) plane or any equivalent.", "migration barrier in all three dimensions (an upper bound), eV": {"r²SCAN": 3.07, "PBEsol": 3.66, "RPBE": 3.1, "optB86b-vdW": 3.48}, "agreement": "r²SCAN, PBEsol, RPBE and optB86b-vdW put the migration barrier from 2.27 to 2.77 eV, a spread of 22% of r²SCAN's value."}, "rates": {"about": "Each is log₁₀ of a rate in s⁻¹, as ν exp(−E/kT) with that functional's energy. ν is 5.3 THz, the frequency in a sine-shaped well of the limiting hop's r²SCAN height, length and mass. That leaves out the entropy and the number of equivalent hops, which can add two or more decades, and an error of 0.1 eV is 0.75 decades at 400 °C.", "one interstitial's passages over the highest saddle": {"100 °C": {"r²SCAN": -18.0, "PBEsol": -24.7, "RPBE": -19.5, "optB86b-vdW": -22.2}, "400 °C": {"r²SCAN": -4.3, "PBEsol": -8.0, "RPBE": -5.1, "optB86b-vdW": -6.6}, "800 °C": {"r²SCAN": 2.0, "PBEsol": -0.3, "RPBE": 1.5, "optB86b-vdW": 0.6}}}, "the lowest form, in r²SCAN": {"form": "The guest lies off the sites, 1.7 Å from the nearest.", "guest's nearest atoms' distances, Å": {"Nb": [2.26, 2.3, 2.3, 2.74, 2.79, 2.79], "N": [2.34, 2.34, 2.48]}, "guest's Bader charge, e": 0.65, "guest's Bader volume, Å³": 5.7, "guest's moment, μB": 0.0, "relaxation volume, Å³": 13.5, "atoms around the guest (x y z from it, Å)": "Nb -0.66 -0.66 2.06; Nb 2.14 -0.53 -0.64; Nb -0.54 2.14 -0.64; N 1.67 -0.45 1.58; N -0.45 1.67 1.58; N 1.72 1.72 -0.50; Nb -0.44 -0.44 -2.67; Nb -0.44 -2.70 -0.56; Nb -2.70 -0.44 -0.56; Nb 1.73 1.73 1.77; N -0.44 -2.70 1.63; N -2.70 -0.44 1.63; N 1.79 -2.65 -0.49; N -2.65 1.79 -0.49; N 1.82 -0.45 -2.71; N -0.46 1.82 -2.71"}, "the highest saddle, in r²SCAN": {"on a hop in which": "the guest moves 2.77 Å and an atom of Nb moves 1.55 Å", "guest's nearest atoms' distances, Å": {"N": [1.97, 2.0, 2.0], "Nb": [2.27, 2.34, 2.34, 2.44]}, "guest's Bader charge, e": 0.72, "guest's Bader volume, Å³": 5.2, "guest's moment, μB": 0.0, "relaxation volume, Å³": 18.9, "atoms around the guest (x y z from it, Å)": "N 0.90 -0.91 1.50; N 0.86 1.55 -0.93; N -1.55 -0.86 -0.93; Nb 1.08 -1.09 -1.66; Nb 1.04 1.55 1.40; Nb -1.55 -1.05 1.40; Nb -1.56 1.56 -1.04; N 3.07 -0.83 -0.92; N 0.83 -3.07 -0.92; Nb 3.01 -0.83 1.25; Nb 0.83 -3.02 1.25; Nb 3.03 1.33 -0.85; Nb -1.34 -3.03 -0.85"}, "path": {"about": "Energies here are r²SCAN's with the quicker settings, over form A, which is the lowest with the final ones. These hops can be repeated without end, and each round advances the guest by 4.4 Å along [1 0 0] on average.", "forms": {"A": {"energy, eV": 0.0, "form": "The guest lies off the sites, 1.7 Å from the nearest."}, "B": {"energy, eV": 0.9, "form": "The guest is on a site of Nb, 0.6 Å from its centre. An atom of Nb lies off the sites, 2.19 Å from the guest."}}, "hops": [{"from": "A", "to": "B", "in which": "the guest moves 2.77 Å and an atom of Nb moves 1.55 Å", "top, eV": 2.32}, {"from": "B", "to": "A", "in which": "the guest moves 2.77 Å and an atom of Nb moves 1.55 Å", "top, eV": 2.32}, {"from": "A", "to": "A", "in which": "the guest moves 0.88 Å", "top, eV": 0.07}]}, "run_times": ["r²SCAN relaxation of the perfect supercell, in our DFT code (112 atoms): 61 s on 16 vCPUs (AMD EPYC).", "r²SCAN single points at the full cutoff, on the fine mesh with a search for lower electronic states, and on the coarse mesh, in our DFT code (112 atoms): 877 s on 16 vCPUs (AMD EPYC).", "single points in PBEsol, RPBE, optB86b-vdW, in our DFT code (112 atoms): 143 s on 8 vCPUs (AMD EPYC).", "relaxations of a reference crystal or molecule in each functional, in our DFT code, 8 runs (1 to 7 atoms): 7 to 106 s each on 8 vCPUs (AMD EPYC).", "a search for forms and paths with the learned potential PET-OMat-S 1.0, which only proposes structures, 2 runs (113 atoms): 1,965 to 2,083 s each on 8 vCPUs (AMD EPYC, Intel Xeon).", "a stretch of the search for the lowest path, which is many r²SCAN relaxations and elastic bands, in our DFT code (113 atoms): 685 s on one H100.", "r²SCAN single points at the full cutoff, on the fine mesh with a search for lower electronic states, and on the coarse mesh, in our DFT code, 3 runs (113 atoms): 43 to 47 s each on one H100.", "single points in PBEsol, RPBE, optB86b-vdW, in our DFT code (113 atoms): 19 s on one H100."]}